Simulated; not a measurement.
{"property": "how strain changes a point defect's energies", "host": "α-Al2O3", "formula": "Al2O3", "defect": "an interstitial O", "symbol": "O_i", "method": "Plane-wave PAW DFT, in a supercell of 190 sites with one k-point away from Γ, Gaussian smearing of 0.01 eV and no symmetry, at 0 K and without vibrations, dispersion or spin–orbit coupling. Each charge starts from its own lowest site, structure and spin, which a search of many sites, rebonded shapes and random moves had found in r²SCAN and HSE06, without strain and with an older build. HSE06 relaxed the atoms to 0.005 eV/Å without strain, and to 0.01 at each strain of the series. DD-r²SCAN and r²SCAN each moved the atoms again, without strain. Each method has its own lattice and elastic constants, and its cutoff's middle is 510 eV in HSE06, 570 eV in DD-r²SCAN and 570 eV in r²SCAN. DD-r²SCAN is a dielectric-dependent global hybrid on r²SCAN, whose 32.2% of exact exchange is the inverse of r²SCAN's optical permittivity. G₀W₀ gives only the slope of the host's gap, on r²SCAN's orbitals and lattice and among 4×4×4 k-points. Each relaxed cell was searched for lower electronic states, with an open shell's net spin held. A strained one starts from the unstrained structure and magnetic order, so another form may come lower under strain. Dipoles come from the stress less the perfect supercell's, averaged over the defect's own symmetry. Charged formation energies have Kumagai and Oba's correction, with r²SCAN's static permittivity and its slope in the strain. Their dipoles take the band edge's own slope, in place of the program's estimated offset.", "known_error": "Against measurements, and as a share of their mean size, HSE06 missed the volumes of 12 dopants in Si, Ge, GaAs and diamond by 20% on average, the pressure shifts of 16 levels in Si, Ge, GaAs and InP by 19%, and the traceless dipoles of 6 defects in Si and diamond by 26%, with every clear sign right. Most of those levels' shifts are largely the band's own. No other host was checked, and so no oxide or nitride.", "definitions": "Strain and stress are positive in tension. The conventional cell's a lies along x and its b in the plane of x and y, and tensors are listed as xx, yy, zz, yz, xz and xy. The elastic dipole is minus the formation energy's slope in the strain, with the atoms' chemical potentials fixed. The relaxation volume is that energy's slope in the pressure, where 1 Å³ is 6.24 meV/GPa. It's the crystal's change of volume at a fixed number of sites. An atom's listed neighbours are only its nearest, and may leave out bonds that are over about a tenth longer. A charged defect's values depend on where its electrons go, and have the Fermi level tied to the valence band's top unless they name the conduction band. Where a strain splits either edge, dipoles and slopes take its mean, while the series takes the highest valence state and the lowest conduction one. Under biaxial strain the crystal is a film on the named plane with a free face, and under uniaxial stress a bar along the named direction with free sides, both by linear elasticity. Planes or directions that are alike in HSE06 are listed apart where another method tells them apart. They may be alike only by chance. Otherwise that method's state has less symmetry, or a slight distortion was averaged away in HSE06, and then which of them is singled out is arbitrary. Slopes are for the printed orientation under each equivalent plane or direction. The series takes at each sign the one that lowers the energy most, as if the defect could turn. Each charge is oriented and turned by itself, so the difference of two charges' printed slopes needn't be a level's. The values hold only for the printed form and its copies under the host's symmetry. Any form on an unlike site or along an unlike bond wasn't strained, though it can lie close in energy and have slopes of the other sign.", "notes": ["By the search it can also take the charge +2, at which it wasn't strained.", "All the methods share a supercell and k-point that needn't have the host's symmetry. Where an unpaired electron has nearly equal orbitals to choose from, that can pick one or turn the dipole.", "At a biaxial strain of -2% in HSE06, the charge 0 may have changed its form, as an atom moved 0.47 Å."], "host_crystal": {"space_group": "R-3c", "a_b_c_Å": {"HSE06": [4.753, 4.753, 12.98], "DD-r²SCAN": [4.719, 4.719, 12.89], "r²SCAN": [4.759, 4.759, 12.996]}, "volume_per_atom_Å3": {"HSE06": 8.46, "DD-r²SCAN": 8.29, "r²SCAN": 8.5}, "bulk_modulus_GPa": {"HSE06": 258, "DD-r²SCAN": 277, "r²SCAN": 255}, "elastic_constants_in_HSE06_GPa": {"C11": 500, "C12": 166, "C13": 121, "C14": 21, "C24": -21, "C33": 503, "C44": 150, "C56": 21, "C66": 167}, "band_gap_eV": {"HSE06": 8.17, "DD-r²SCAN": 10.51, "r²SCAN": 7.15}, "gap_under_pressure_meV_per_GPa": {"HSE06": 51.3, "DD-r²SCAN": 50.2, "r²SCAN": 49.6, "G₀W₀": 56.8}, "dipole_to_add_per_unit_charge_for_the_conduction_band_in_HSE06_eV": [17.6, 17.6, 5.3, 0.0, 0.0, 0.0]}, "states": [{"charge": 1, "net_spin_μB": 1, "structure_in_HSE06": {"point_group_within_0.04_Å": "1", "in_words": "One O lies between the sites, with 1 O at 1.32 Å and 1 Al at 1.76 Å. The host's other largest moves are Al by 0.39 Å and O by 0.35 Å. The largest moments, in μB, are 0.52 on O and 0.19 on O.", "nearest_atoms_Å": ["O 0.00 0.00 0.00", "O -1.27 -0.01 -0.36", "Al 1.03 -0.02 -1.43"]}, "Bader_charges_and_volumes_in_HSE06": "O -0.39 e and 7.9 Å³; the perfect host's Al +2.59 e and 3.1 Å³; the perfect host's O -1.72 e and 12.0 Å³", "elastic_dipole_eV": {"HSE06": [17.9, 9.6, 20.4, 2.4, -7.4, -1.1], "DD-r²SCAN": [19.1, 10.1, 21.0, 2.5, -8.0, -0.8], "r²SCAN": [17.7, 9.4, 20.7, 2.4, -7.2, -1.2]}, "relaxation_volume_Å3": {"HSE06": 10.0, "DD-r²SCAN": 9.8, "r²SCAN": 10.1}, "relaxation_volume_with_the_Fermi_level_at_the_conduction_band_Å3": {"HSE06": 18.2, "DD-r²SCAN": 17.8, "r²SCAN": 18.0}, "slopes_of_the_formation_energy": {"meV_per_%_of_biaxial_strain": {"(0 0 1)": {"HSE06": -176, "DD-r²SCAN": -190, "r²SCAN": -174}}, "meV_per_%_of_strain_under_uniaxial_stress": {"[1 0 0]": {"HSE06": -111, "DD-r²SCAN": -121, "r²SCAN": -110}, "[0 1 0]": {"HSE06": -37, "DD-r²SCAN": -37, "r²SCAN": -38}, "[1 1 0]": {"HSE06": -37, "DD-r²SCAN": -44, "r²SCAN": -36}}}}, {"charge": 0, "net_spin_μB": 0, "structure_in_HSE06": {"point_group_within_0.1_Å": "2", "in_words": "One O has 1 O at 1.43 Å and 2 Al at 1.84 to 1.92 Å, and lies 0.72 Å from a site of O, which in the perfect crystal has 4 neighbours at a mean 1.91 Å. A second has the same distances.", "nearest_atoms_Å": ["O 0.00 -0.55 -0.46", "O 0.00 0.55 0.46", "Al -0.86 1.50 -0.87", "Al -0.86 -1.50 0.87", "Al 1.60 -0.06 -1.39", "Al 1.60 0.05 1.39"]}, "Bader_charges_and_volumes_in_HSE06": "O -0.91 e and 8.8 Å³; O -0.91 e and 8.8 Å³", "elastic_dipole_eV": {"HSE06": [10.6, 16.6, 10.0, 1.9, 0.0, 0.0], "DD-r²SCAN": [11.1, 17.4, 10.6, 2.1, 0.0, 0.0], "r²SCAN": [10.6, 16.4, 10.2, 2.0, 0.0, 0.0]}, "relaxation_volume_Å3": {"HSE06": 7.7, "DD-r²SCAN": 7.5, "r²SCAN": 7.7}, "slopes_of_the_formation_energy": {"meV_per_%_of_biaxial_strain": {"(0 0 1)": {"HSE06": -224, "DD-r²SCAN": -234, "r²SCAN": -221}}, "meV_per_%_of_strain_under_uniaxial_stress": {"[1 0 0]": {"HSE06": -36, "DD-r²SCAN": -38, "r²SCAN": -37}, "[0 1 0], [1 1 0]": {"HSE06": -100, "DD-r²SCAN": -105, "r²SCAN": -99}}}}, {"charge": -2, "net_spin_μB": 0, "structure_in_HSE06": {"point_group_within_0.1_Å": "2", "in_words": "One O lies between the sites, with 4 Al at 1.86 to 1.95 Å and 2 O at 2.15 to 2.18 Å. One O lies between the sites, with 4 Al at 1.86 to 1.94 Å and 2 O at 2.15 to 2.18 Å. A site of O, which in the perfect crystal has 4 neighbours at a mean 1.91 Å, is empty, with 2 Al at 1.67 to 1.68 Å and 2 Al at 2.02 Å from its middle. The host's other largest moves are Al by 0.38 Å, Al by 0.37 Å, O by 0.34 Å and O by 0.34 Å.", "nearest_atoms_Å": ["O -0.10 -0.53 -0.94", "O -0.10 0.53 0.94", "Al -0.65 1.26 -0.68", "Al -0.65 -1.27 0.68", "Al 1.64 0.07 1.41", "Al 1.65 -0.07 -1.41", "Al -0.62 1.23 2.67", "Al -0.62 -1.23 -2.68", "O 1.16 -1.62 -2.35", "O 1.15 1.62 2.35", "O -1.70 -0.20 2.38", "O -1.70 0.20 -2.38"]}, "Bader_charges_and_volumes_in_HSE06": "O -1.71 e and 10.3 Å³; O -1.71 e and 10.3 Å³", "elastic_dipole_eV": {"HSE06": [26.5, 27.8, 2.6, 4.0, 0.0, 0.0], "DD-r²SCAN": [27.8, 29.2, 2.9, 4.2, 0.0, 0.0], "r²SCAN": [26.6, 28.0, 2.7, 4.1, 0.0, 0.0]}, "relaxation_volume_Å3": {"HSE06": 11.4, "DD-r²SCAN": 11.2, "r²SCAN": 11.6}, "relaxation_volume_with_the_Fermi_level_at_the_conduction_band_Å3": {"HSE06": -5.0, "DD-r²SCAN": -4.9, "r²SCAN": -4.3}, "slopes_of_the_formation_energy": {"meV_per_%_of_biaxial_strain": {"(0 0 1)": {"HSE06": -530, "DD-r²SCAN": -556, "r²SCAN": -533}}, "meV_per_%_of_strain_under_uniaxial_stress": {"[1 0 0]": {"HSE06": -170, "DD-r²SCAN": -179, "r²SCAN": -171}, "[0 1 0], [1 1 0]": {"HSE06": -194, "DD-r²SCAN": -205, "r²SCAN": -196}}}}], "levels": [{"transition": "(+1/0)", "above_the_valence_band_eV": {"HSE06": 1.22, "DD-r²SCAN": 2.14, "r²SCAN": 0.55}, "growth_of_its_distance_from_the_valence_band_meV_per_GPa": {"HSE06": -15, "DD-r²SCAN": -14, "r²SCAN": -15}, "growth_of_its_distance_from_the_conduction_band_meV_per_GPa": {"HSE06": 66, "DD-r²SCAN": 64, "r²SCAN": 64}}, {"transition": "(0/-2)", "above_the_valence_band_eV": {"HSE06": 4.27, "DD-r²SCAN": 5.37, "r²SCAN": 3.42}, "growth_of_its_distance_from_the_valence_band_meV_per_GPa": {"HSE06": 12, "DD-r²SCAN": 12, "r²SCAN": 12}, "growth_of_its_distance_from_the_conduction_band_meV_per_GPa": {"HSE06": 39, "DD-r²SCAN": 39, "r²SCAN": 37}}], "agreement_of_the_methods": "Each of the defect's volumes and slopes has 3 methods. Of the 19 that aren't close to zero, they agree on every sign, and their range is a median 5% of the largest size. They agree on the order of the charges' volumes.", "series_in_HSE06": {"hydrostatic_pressure": {"volume_change_%": [-1.5, 0.0, 1.5], "pressure_GPa": [3.99, 0.0, -3.74], "band_gap_eV": [8.369, 8.17, 7.973], "charge_+1": {"change_in_formation_energy_meV": [244, 0, -239], "the_same_at_the_conduction_band_meV": [443, 0, -436], "mean_distance_from_O_to_its_1_nearest_O_Å": [1.317, 1.317, 1.318]}, "charge_0": {"change_in_formation_energy_meV": [187, 0, -182], "mean_distance_from_O_to_its_1_nearest_O_Å": [1.428, 1.429, 1.43]}, "charge_-2": {"change_in_formation_energy_meV": [278, 0, -280], "mean_distance_from_O_to_its_4_nearest_Al_Å": [1.887, 1.891, 1.894]}, "(+1/0)_above_the_valence_band_eV": [1.164, 1.221, 1.278], "(0/-2)_above_the_valence_band_eV": [4.318, 4.273, 4.224]}, "biaxial_strain_on_(0 0 1)": {"strain_%": [-2.0, -1.0, 0.0, 1.0, 2.0], "stress_GPa": [-13.01, -6.29, 0.0, 5.88, 11.37], "volume_change_per_unit_strain": 1.52, "band_gap_eV": [8.594, 8.408, 8.17, 7.843, 7.519], "rise_of_the_valence_top_beyond_its_mean_slope_meV": [222, 88, 0, -2, -6], "charge_+1": {"change_in_formation_energy_meV": [585, 266, 0, -175, -349], "the_same_at_the_conduction_band_meV": [1009, 504, 0, -502, -1000], "mean_distance_from_O_to_its_1_nearest_O_Å": [1.319, 1.318, 1.317, 1.317, 1.316]}, "charge_0": {"change_in_formation_energy_meV": [348, 217, 0, -227, -457], "mean_distance_from_O_to_its_1_nearest_O_Å": [1.382, 1.431, 1.429, 1.428, 1.428]}, "charge_-2": {"change_in_formation_energy_meV": [612, 354, 0, -526, -1046], "mean_distance_from_O_to_its_4_nearest_Al_Å": [1.887, 1.889, 1.891, 1.894, 1.899]}, "(+1/0)_above_the_valence_band_eV": [0.983, 1.172, 1.221, 1.169, 1.114], "(0/-2)_above_the_valence_band_eV": [4.405, 4.341, 4.273, 4.124, 3.978]}, "uniaxial_stress_along_[1 0 0]_unless_another_is_named": {"strain_%": [-1.0, 0.0, 1.0], "stress_GPa": [-4.3, 0.0, 4.23], "volume_change_per_unit_strain": 0.53, "band_gap_eV": [8.242, 8.17, 8.053], "rise_of_the_valence_top_beyond_its_mean_slope_meV": [40, 0, 0], "charge_+1": {"direction": ["[0 1 0]", null, "[1 0 0]"], "change_in_formation_energy_meV": [76, 0, -110], "the_same_at_the_conduction_band_meV": [148, 0, -227], "mean_distance_from_O_to_its_1_nearest_O_Å": [1.315, 1.317, 1.316]}, "charge_0": {"direction": ["[1 0 0]", null, "[0 1 0]"], "change_in_formation_energy_meV": [38, 0, -102], "mean_distance_from_O_to_its_1_nearest_O_Å": [1.429, 1.429, 1.428]}, "charge_-2": {"direction": ["[1 0 0]", null, "[0 1 0]"], "change_in_formation_energy_meV": [87, 0, -196], "mean_distance_from_O_to_its_4_nearest_Al_Å": [1.89, 1.891, 1.893]}, "(+1/0)_above_the_valence_band_eV": [1.183, 1.221, 1.229], "(0/-2)_above_the_valence_band_eV": [4.297, 4.273, 4.226]}}, "run_times": ["HSE06 relaxation and search for lower states of the perfect supercell, in the DFT code (190 atoms): 35 s on one H200.", "HSE06 relaxation and search for lower states, in the DFT code, 4 runs (191 atoms): 25 to 28 s each on one H200.", "HSE06 relaxations and searches for lower states under strain of the perfect supercell, in the DFT code (190 atoms): 43 s on one H100.", "HSE06 relaxations and searches for lower states under strain of the perfect supercell, in the DFT code, 3 runs (190 atoms): 38 to 74 s each on one H200.", "HSE06 relaxations and searches for lower states under strain, in the DFT code, 3 runs (191 atoms): 148 to 163 s each on one H200.", "DD-r²SCAN relaxation and search for lower states of the perfect supercell, in the DFT code (190 atoms): 36 s on one H200.", "DD-r²SCAN relaxation and search for lower states, in the DFT code (191 atoms): 48 s on one H100.", "DD-r²SCAN relaxation and search for lower states, in the DFT code, 2 runs (191 atoms): 35 to 38 s each on one H200.", "r²SCAN relaxation and search for lower states of the perfect supercell, in the DFT code (190 atoms): 118 s on 8 vCPUs (AMD EPYC).", "r²SCAN relaxation and search for lower states, in the DFT code, 3 runs (191 atoms): 83 to 136 s each on 8 vCPUs (AMD EPYC)."]}